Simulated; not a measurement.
{"series": "Adsorption of CF2 on β-Ga₂O₃(010)", "what_changes": "how the surface is ended", "about": "These values are gathered from the members' own records, and the series may have further members that aren't given here. A pair of members is compared in the methods that have both. The methods disagree on it if two put it in opposite orders, each by more than any stated margin, and it's otherwise too close to tell if one is within that margin. Signs are counted likewise. A percentage is null where the mean size is within the margin. Agreement between methods doesn't show that they're right.", "quantities": [{"quantity": "adsorption energy, in eV", "methods_and_checks": ["Plane-wave PAW DFT, with one adsorbate in a periodic slab's cell. A learned potential proposed the poses, r²SCAN+rVV10 relaxed the best, and the other functionals took its lowest structure, which they relaxed again on metals and left as it was elsewhere, so another form may be lower in them. Each value is for the lowest structure found in which the adsorbate stays whole, counted from the clean slab and the free adsorbate, and is negative for binding. A member that reacted in every start, or in effect in its lowest structure, is missing. Reactions weren't searched for and no barrier was calculated, so a member with no remark on a lower product may be only metastable too. Members can also differ in their cell, as each one's coverage shows, and unlike surfaces in their slab's thickness and in how fully they're ended."], "members": [{"member": "bare β-Ga₂O₃(010)", "note": "0.7 per nm²; C bonded to the surface's O at 1.37 Å, with 1 Ga–O bond of the slab opened; counted from a metastable form of the clean slab; the search also met a lower product of a reaction, at -4.51 eV in r²SCAN+rVV10; its class is unchecked against measurements", "r²SCAN+rVV10": -2.67, "rev-vdW-DF2": -2.58, "RPBE-D3": -2.38, "HSE06-D3": -2.67, "ωB97M-V": -2.47}, {"member": "fluorinated β-Ga₂O₃(010), with 2.9 terminal F and 8.7 bridging F per nm²", "note": "0.7 per nm²; C bonded to the surface's Ga at 2.04 Å, with 1 Ga–F bond of the slab opened; counted from a metastable form of the clean slab; its class is unchecked against measurements", "r²SCAN+rVV10": -1.88, "rev-vdW-DF2": -1.7, "RPBE-D3": -1.41, "HSE06-D3": -1.76, "ωB97M-V": -1.65}, {"member": "hydroxylated β-Ga₂O₃(010), with 5.8 terminal OH and 5.8 bridging OH per nm²", "note": "0.7 per nm²; C bonded to the surface's O at 1.31 Å, hydrogen-bonded, with 1 Ga–O and 1 O–H bonds of the slab opened, reaching below the outermost atoms; counted from a metastable form of the clean slab; the search also met a lower product of a reaction, at -2.02 eV in r²SCAN+rVV10; its class is unchecked against measurements", "r²SCAN+rVV10": -1.81, "rev-vdW-DF2": -1.64, "RPBE-D3": -1.36, "HSE06-D3": -1.68, "ωB97M-V": -1.56}], "agreement": {"margin": 0.05, "all methods": {"on_each_member's_sign": {"agree": 3, "disagree": 0}, "on_each_pair's_order": {"agree": 2, "disagree": 0, "too_close_to_tell": 1}}, "rev-vdW-DF2 against r²SCAN+rVV10": {"on_each_member's_sign": {"agree": 3, "disagree": 0}, "on_each_pair's_order": {"agree": 3, "disagree": 0}, "mean_difference": 0.147, "mean_absolute_difference_as_percent_of_the_mean_size": 6.9, "mean_absolute_difference_in_changes_between_members_as_percent_of_their_mean_size": 10.5}, "RPBE-D3 against r²SCAN+rVV10": {"on_each_member's_sign": {"agree": 3, "disagree": 0}, "on_each_pair's_order": {"agree": 2, "disagree": 0, "too_close_to_tell": 1}, "mean_difference": 0.403, "mean_absolute_difference_as_percent_of_the_mean_size": 19.0, "mean_absolute_difference_in_changes_between_members_as_percent_of_their_mean_size": 20.9}, "HSE06-D3 against r²SCAN+rVV10": {"on_each_member's_sign": {"agree": 3, "disagree": 0}, "on_each_pair's_order": {"agree": 3, "disagree": 0}, "mean_difference": 0.0833, "mean_absolute_difference_as_percent_of_the_mean_size": 3.9, "mean_absolute_difference_in_changes_between_members_as_percent_of_their_mean_size": 15.1}, "ωB97M-V against r²SCAN+rVV10": {"on_each_member's_sign": {"agree": 3, "disagree": 0}, "on_each_pair's_order": {"agree": 3, "disagree": 0}, "mean_difference": 0.227, "mean_absolute_difference_as_percent_of_the_mean_size": 10.7, "mean_absolute_difference_in_changes_between_members_as_percent_of_their_mean_size": 5.8}}}]}